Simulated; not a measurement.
{"series": "Diffusion of the Ir vacancy along interfaces of IrAl (CsCl type)", "what_changes": "the liner or cap", "about": "These values are gathered from the members' own records, and the series may have further members that aren't given here. A pair of members is compared in the methods that have both. The methods disagree on it if two put it in opposite orders, each by more than any stated margin, and it's otherwise too close to tell if one is within that margin. Signs are counted likewise. A percentage is null where the mean size is within the margin. Agreement between methods doesn't show that they're right.", "quantities": [{"quantity": "migration barrier in the easiest direction, in eV", "methods_and_checks": ["r²SCAN forms and saddles in the DFT code, from a learned potential's search, with the other methods as single points on those structures, scaled to their own lattices. They're at 0 K, with one defect in a small periodic cell. Each migration barrier counts from the lowest state in its own cell, so an interface that binds the mover can have a higher one than the crystal and still carry more. A migration barrier leaves out the cost of forming the defect. Antisites weren't sought beside a guest, while one of the host's own defects stands for any small group that was found with that atom less or more. Guests weren't tried inside the liner or cap. This sort missed its lab check, of activation energies along wires' interfaces. Differences between liners or caps were off by 0.39 eV, or 128% of their measured size. Real liners and caps are often amorphous, and ours are crystals."], "members": [{"member": "coincidence interface of IrAl(110) with O-terminated α-quartz SiO2(0001)", "note": "At the interface its lowest form is Al on Ir and an empty site of Al, which in r²SCAN is 0.63 eV under the lowest listed one with no antisite. The clean interface already has Ir on sites of the crystal's Al (1.3 to 1.4 Å from the plane). Sites here are named by their atoms in the clean cell. So a guest or vacancy in such an atom's place is really on the other sublattice, and its binding includes that antisite's removal, while the other element in its place restores the crystal's order.", "r²SCAN": 3.0, "PBEsol": 2.76, "RPBE": 2.59}, {"member": "coincidence interface of IrAl(110) with Ta-terminated WC-type TaN(0001)", "r²SCAN": 3.36, "PBEsol": 3.21, "RPBE": 2.95}], "agreement": {"margin": 0.05, "all methods": {"on_each_member's_sign": {"agree": 2, "disagree": 0}, "on_each_pair's_order": {"agree": 1, "disagree": 0}}, "PBEsol against r²SCAN": {"on_each_member's_sign": {"agree": 2, "disagree": 0}, "on_each_pair's_order": {"agree": 1, "disagree": 0}, "mean_difference": -0.195, "mean_absolute_difference_as_percent_of_the_mean_size": 6.1, "mean_absolute_difference_in_changes_between_members_as_percent_of_their_mean_size": 25.0}, "RPBE against r²SCAN": {"on_each_member's_sign": {"agree": 2, "disagree": 0}, "on_each_pair's_order": {"agree": 1, "disagree": 0}, "mean_difference": -0.41, "mean_absolute_difference_as_percent_of_the_mean_size": 12.9, "mean_absolute_difference_in_changes_between_members_as_percent_of_their_mean_size": 0.0}}}, {"quantity": "segregation energy of the lowest state, in eV (negative where it's bound)", "methods_and_checks": ["r²SCAN forms and saddles in the DFT code, from a learned potential's search, with the other methods as single points on those structures, scaled to their own lattices. They're at 0 K, with one defect in a small periodic cell. Each migration barrier counts from the lowest state in its own cell, so an interface that binds the mover can have a higher one than the crystal and still carry more. A migration barrier leaves out the cost of forming the defect. Antisites weren't sought beside a guest, while one of the host's own defects stands for any small group that was found with that atom less or more. Guests weren't tried inside the liner or cap. This sort missed its lab check, of activation energies along wires' interfaces. Differences between liners or caps were off by 0.39 eV, or 128% of their measured size. Real liners and caps are often amorphous, and ours are crystals. The perfect crystal's energy, from which a segregation energy counts, is corrected to a cell of 432 sites, by r²SCAN's change there, in every method. "], "members": [{"member": "coincidence interface of IrAl(110) with O-terminated α-quartz SiO2(0001)", "note": "At the interface its lowest form is Al on Ir and an empty site of Al, which in r²SCAN is 0.63 eV under the lowest listed one with no antisite. The clean interface already has Ir on sites of the crystal's Al (1.3 to 1.4 Å from the plane). Sites here are named by their atoms in the clean cell. So a guest or vacancy in such an atom's place is really on the other sublattice, and its binding includes that antisite's removal, while the other element in its place restores the crystal's order.", "r²SCAN": -0.31, "PBEsol": -0.17, "RPBE": -0.27}, {"member": "coincidence interface of IrAl(110) with Ta-terminated WC-type TaN(0001)", "r²SCAN": 1.03, "PBEsol": 0.96, "RPBE": 0.91}], "agreement": {"margin": 0.05, "all methods": {"on_each_member's_sign": {"agree": 2, "disagree": 0}, "on_each_pair's_order": {"agree": 1, "disagree": 0}}, "PBEsol against r²SCAN": {"on_each_member's_sign": {"agree": 2, "disagree": 0}, "on_each_pair's_order": {"agree": 1, "disagree": 0}, "mean_difference": 0.035, "mean_absolute_difference_as_percent_of_the_mean_size": 15.7, "mean_absolute_difference_in_changes_between_members_as_percent_of_their_mean_size": 15.7}, "RPBE against r²SCAN": {"on_each_member's_sign": {"agree": 2, "disagree": 0}, "on_each_pair's_order": {"agree": 1, "disagree": 0}, "mean_difference": -0.04, "mean_absolute_difference_as_percent_of_the_mean_size": 11.9, "mean_absolute_difference_in_changes_between_members_as_percent_of_their_mean_size": 11.9}}}, {"quantity": "migration barrier in the easiest direction less the perfect crystal's, in eV", "methods_and_checks": ["r²SCAN forms and saddles in the DFT code, from a learned potential's search, with the other methods as single points on those structures, scaled to their own lattices. They're at 0 K, with one defect in a small periodic cell. Each migration barrier counts from the lowest state in its own cell, so an interface that binds the mover can have a higher one than the crystal and still carry more. A migration barrier leaves out the cost of forming the defect. Antisites weren't sought beside a guest, while one of the host's own defects stands for any small group that was found with that atom less or more. Guests weren't tried inside the liner or cap. This sort missed its lab check, of activation energies along wires' interfaces. Differences between liners or caps were off by 0.39 eV, or 128% of their measured size. Real liners and caps are often amorphous, and ours are crystals."], "members": [{"member": "coincidence interface of IrAl(110) with O-terminated α-quartz SiO2(0001)", "note": "At the interface its lowest form is Al on Ir and an empty site of Al, which in r²SCAN is 0.63 eV under the lowest listed one with no antisite. The clean interface already has Ir on sites of the crystal's Al (1.3 to 1.4 Å from the plane). Sites here are named by their atoms in the clean cell. So a guest or vacancy in such an atom's place is really on the other sublattice, and its binding includes that antisite's removal, while the other element in its place restores the crystal's order.", "r²SCAN": -1.78, "PBEsol": -1.81, "RPBE": -1.65}, {"member": "coincidence interface of IrAl(110) with Ta-terminated WC-type TaN(0001)", "r²SCAN": -1.42, "PBEsol": -1.37, "RPBE": -1.29}], "agreement": {"margin": 0.05, "all methods": {"on_each_member's_sign": {"agree": 2, "disagree": 0}, "on_each_pair's_order": {"agree": 1, "disagree": 0}}, "PBEsol against r²SCAN": {"on_each_member's_sign": {"agree": 2, "disagree": 0}, "on_each_pair's_order": {"agree": 1, "disagree": 0}, "mean_difference": 0.01, "mean_absolute_difference_as_percent_of_the_mean_size": 2.5, "mean_absolute_difference_in_changes_between_members_as_percent_of_their_mean_size": 22.2}, "RPBE against r²SCAN": {"on_each_member's_sign": {"agree": 2, "disagree": 0}, "on_each_pair's_order": {"agree": 1, "disagree": 0}, "mean_difference": 0.13, "mean_absolute_difference_as_percent_of_the_mean_size": 8.1, "mean_absolute_difference_in_changes_between_members_as_percent_of_their_mean_size": 0.0}}}, {"quantity": "activation energy of that mover's dilute flux in the easiest direction less the perfect crystal's, in eV (with the segregation energy counted)", "methods_and_checks": ["r²SCAN forms and saddles in the DFT code, from a learned potential's search, with the other methods as single points on those structures, scaled to their own lattices. They're at 0 K, with one defect in a small periodic cell. Each migration barrier counts from the lowest state in its own cell, so an interface that binds the mover can have a higher one than the crystal and still carry more. A migration barrier leaves out the cost of forming the defect. Antisites weren't sought beside a guest, while one of the host's own defects stands for any small group that was found with that atom less or more. Guests weren't tried inside the liner or cap. This sort missed its lab check, of activation energies along wires' interfaces. Differences between liners or caps were off by 0.39 eV, or 128% of their measured size. Real liners and caps are often amorphous, and ours are crystals. The perfect crystal's energy, from which a segregation energy counts, is corrected to a cell of 432 sites, by r²SCAN's change there, in every method. "], "members": [{"member": "coincidence interface of IrAl(110) with O-terminated α-quartz SiO2(0001)", "note": "At the interface its lowest form is Al on Ir and an empty site of Al, which in r²SCAN is 0.63 eV under the lowest listed one with no antisite. The clean interface already has Ir on sites of the crystal's Al (1.3 to 1.4 Å from the plane). Sites here are named by their atoms in the clean cell. So a guest or vacancy in such an atom's place is really on the other sublattice, and its binding includes that antisite's removal, while the other element in its place restores the crystal's order.", "r²SCAN": -2.09, "PBEsol": -1.99, "RPBE": -1.92}, {"member": "coincidence interface of IrAl(110) with Ta-terminated WC-type TaN(0001)", "r²SCAN": -0.38, "PBEsol": -0.4, "RPBE": -0.38}], "agreement": {"margin": 0.05, "all methods": {"on_each_member's_sign": {"agree": 2, "disagree": 0}, "on_each_pair's_order": {"agree": 1, "disagree": 0}}, "PBEsol against r²SCAN": {"on_each_member's_sign": {"agree": 2, "disagree": 0}, "on_each_pair's_order": {"agree": 1, "disagree": 0}, "mean_difference": 0.04, "mean_absolute_difference_as_percent_of_the_mean_size": 4.9, "mean_absolute_difference_in_changes_between_members_as_percent_of_their_mean_size": 7.0}, "RPBE against r²SCAN": {"on_each_member's_sign": {"agree": 2, "disagree": 0}, "on_each_pair's_order": {"agree": 1, "disagree": 0}, "mean_difference": 0.085, "mean_absolute_difference_as_percent_of_the_mean_size": 6.9, "mean_absolute_difference_in_changes_between_members_as_percent_of_their_mean_size": 9.9}}}]}